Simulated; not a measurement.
{"material": "amorphous Al₆₆Y₂₁Ta₁₃ oxide", "family": "silicate, aluminate and oxynitride glasses", "design": {"Al": 66, "Mg": 0, "Sr": 0, "La": 0, "Y": 21, "Sc": 0, "Ta": 13, "Ti": 0, "nitrogen": 0}, "nominal_atomic_percent": {"Al": 25.09, "Y": 7.99, "Ta": 4.94, "O": 61.98}, "method": "One small cell of this glass, which a learned potential quenched from the melt. r²SCAN in the DFT code relaxed the atoms without spin, in a cell whose volume the potential had set, and HSE06 was run on the result. A gap lies between a cell's highest filled and lowest empty levels at Γ, so tail and defect states count. The formation energy is from the elements' crystals and O₂ and N₂ molecules, with no correction. The quench is many orders of magnitude faster than any real melt's, and the glass has no hydrogen or pores, so a deposited film may be denser or lighter. This composition may crystallise or unmix when it is really melted.", "check_against_measurements": "None of these values has been checked against measurements.", "atoms_in_the_cell": {"Al": 19, "O": 49, "Ta": 4, "Y": 7}, "shows_crystalline_order": false, "formation_energy_ev_per_atom": -3.267, "r2scan_gap_ev": 4.234, "hse06_gap_ev": 5.33, "relaxation": {"converged": true, "steps": 15, "energy_change_ev": -0.293, "largest_force_left_ev_per_angstrom": 0.044}, "structure_from_the_learned_potential": {"cubic_cell_side_angstrom": 9.956, "positions_angstrom": {"Al": [[2.723, 6.673, 6.418], [0.046, 0.104, 0.288], [2.144, 2.043, 0.82], [3.735, 0.313, 2.994], [0.639, 7.114, 8.988], [7.221, 2.042, 3.488], [8.103, 6.167, 3.998], [5.304, 1.337, 5.328], [5.447, 8.245, 4.998], [4.366, 3.057, 2.958], [1.931, 4.183, 4.294], [0.155, 6.138, 6.139], [7.816, 3.769, 5.921], [2.25, 9.588, 5.214], [0.536, 1.078, 3.371], [4.699, 7.97, 1.891], [4.728, 8.4, 7.894], [4.621, 4.193, 6.252], [2.821, 8.833, 0.213]], "O": [[6.324, 7.632, 1.366], [7.523, 3.099, 2.121], [1.341, 5.577, 9.307], [8.861, 6.981, 9.484], [8.188, 4.285, 9.729], [8.743, 9.732, 6.921], [6.868, 7.301, 4.534], [4.506, 2.438, 6.667], [6.244, 9.758, 5.518], [4.066, 9.529, 1.307], [2.104, 0.173, 6.994], [9.438, 7.055, 4.816], [3.783, 3.921, 4.464], [1.606, 2.539, 7.384], [1.982, 9.705, 3.293], [4.983, 4.037, 1.671], [3.668, 5.322, 7.22], [1.018, 3.384, 0.641], [8.396, 4.507, 4.421], [3.179, 1.968, 2.264], [8.426, 6.008, 2.242], [6.792, 2.445, 5.172], [1.591, 5.237, 5.669], [5.437, 1.62, 3.346], [6.336, 4.645, 6.498], [9.297, 8.414, 2.576], [3.71, 0.621, 4.863], [2.388, 0.612, 9.625], [3.197, 7.121, 1.465], [8.306, 9.478, 0.331], [8.609, 0.994, 3.529], [6.428, 2.008, 9.509], [0.636, 1.089, 1.581], [9.721, 1.164, 8.85], [1.064, 7.176, 7.281], [8.982, 2.609, 6.721], [4.627, 8.582, 3.511], [6.399, 8.052, 8.263], [8.928, 5.202, 7.037], [0.52, 0.345, 5.1], [2.236, 7.805, 5.067], [3.48, 7.763, 8.915], [0.936, 2.786, 3.804], [5.674, 5.012, 9.377], [1.408, 5.261, 2.984], [4.724, 0.217, 8.044], [3.346, 2.894, 9.39], [1.011, 8.484, 0.148], [4.399, 7.689, 6.315]], "Ta": [[0.201, 1.123, 6.954], [6.526, 3.588, 0.469], [8.182, 7.701, 1.203], [3.261, 1.554, 8.014]], "Y": [[9.64, 4.026, 2.229], [7.163, 0.196, 8.468], [7.166, 5.983, 8.173], [0.155, 3.826, 8.641], [1.42, 7.425, 3.06], [8.4, 9.139, 4.807], [3.468, 5.303, 9.692]]}}, "structure_relaxed_by_dft": {"cubic_cell_side_angstrom": 9.956, "positions_angstrom": {"Al": [[2.708, 6.638, 6.346], [9.841, 0.032, 0.39], [1.955, 1.966, 1.039], [3.64, 0.248, 3.043], [0.692, 7.171, 8.939], [7.221, 1.933, 3.485], [8.032, 6.153, 4.039], [5.292, 1.312, 5.286], [5.384, 8.266, 4.997], [4.364, 3.02, 2.929], [1.865, 4.151, 4.264], [0.143, 6.117, 6.08], [7.868, 3.71, 5.903], [2.188, 9.555, 5.278], [0.454, 1.011, 3.46], [4.652, 7.906, 1.877], [4.699, 8.44, 7.864], [4.638, 4.206, 6.157], [2.823, 9.159, 9.871]], "O": [[6.292, 7.726, 1.332], [7.526, 3.0, 2.151], [1.428, 5.683, 9.378], [8.886, 6.964, 9.421], [8.401, 4.207, 9.948], [8.736, 9.699, 7.078], [6.804, 7.277, 4.629], [4.54, 2.448, 6.534], [6.217, 9.745, 5.564], [3.795, 9.382, 1.354], [2.057, 0.156, 7.065], [9.368, 7.082, 4.809], [3.742, 3.918, 4.396], [1.64, 2.571, 7.437], [1.889, 9.715, 3.373], [5.016, 3.941, 1.628], [3.741, 5.371, 7.099], [1.172, 3.437, 0.669], [8.436, 4.51, 4.437], [3.153, 1.912, 2.315], [8.238, 6.015, 2.27], [6.875, 2.362, 5.174], [1.571, 5.191, 5.662], [5.417, 1.593, 3.386], [6.362, 4.615, 6.428], [9.502, 8.308, 2.207], [3.673, 0.561, 4.895], [2.51, 0.936, 9.645], [3.414, 6.702, 1.68], [8.163, 9.46, 0.303], [8.542, 0.79, 3.529], [6.48, 2.136, 9.429], [0.524, 1.062, 1.638], [9.79, 1.164, 8.962], [1.072, 7.155, 7.225], [9.052, 2.591, 6.752], [4.608, 8.6, 3.483], [6.385, 8.087, 8.151], [8.952, 5.202, 7.061], [0.441, 0.326, 5.207], [2.194, 7.762, 5.008], [3.543, 7.804, 9.003], [0.86, 2.747, 3.776], [5.87, 5.139, 9.467], [1.269, 5.257, 3.018], [4.677, 0.244, 8.127], [3.687, 3.194, 9.078], [1.082, 8.655, 9.889], [4.302, 7.773, 6.301]], "Ta": [[0.234, 1.087, 7.089], [6.624, 3.626, 0.491], [8.148, 7.61, 1.116], [3.346, 1.78, 8.006]], "Y": [[9.58, 4.056, 2.181], [7.083, 0.229, 8.474], [7.121, 6.044, 8.009], [0.257, 3.912, 8.68], [1.575, 7.387, 2.937], [8.354, 9.113, 5.017], [3.576, 5.373, 9.811]]}}, "run_times": ["a learned potential's quench at 7 K/ps in LAMMPS, 4 melts to a run, 4 runs (399 to 400 atoms): 4,718 to 4,867 s each on 4 vCPUs (AMD EPYC).", "a learned potential's quench of 6 small cells in LAMMPS (79 atoms): 290 s on 4 vCPUs (AMD EPYC).", "r²SCAN relaxation, 6 runs (79 atoms): 18 to 55 s each on 16 vCPUs (AMD EPYC, Intel Xeon).", "r²SCAN single point, 6 runs (79 atoms): 7 to 10 s each on 16 vCPUs (AMD EPYC, Intel Xeon).", "HSE06 single point, 6 runs (79 atoms): 12 to 28 s each on 16 vCPUs (AMD EPYC, Intel Xeon)."]}